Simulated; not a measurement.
{"property": "segregation of a dopant, solute or vacancy to a planar fault", "host": "Ir", "host_structure": "fcc", "fault": "top of the slip by 1/6[1 1 -2] on (1 1 1)", "guest": "Hf on a site of Ir", "series": ["Guests on sites of Ir at the top of the slip by 1/6[1 1 -2] on (1 1 1) in fcc Ir"], "definition": "A segregation energy is that of the cell with the guest at a site, less that with it at the reference, 10.0 Å from the fault's middle. A negative one means that the fault binds the guest. The crystal has slipped by 0.58 of the vector, where its energy is highest, so a negative one lowers the barrier to slip.", "method": "r²SCAN, with plane waves and PAW, in a fixed periodic cell of 120 sites, in which the faults lie 22 Å apart and the guest 9.4 Å from its images. The learned potential PET-MAD, which knows no charge, relaxed 15 starts, with the guest or its neighbours pushed off each site. r²SCAN relaxed every atom, from each ideal site, keeping each start's symmetry, with each atomic plane's centre held sideways. The plane waves faded out smoothly about a cutoff of 570 eV, with Gaussian smearing of 0.2 eV, and energies are taken to zero width. It was relaxed on 4×4×1 k-points, and its energy is on 7×7×2. The DFT code's search for lower electronic states ran on each final structure, on the coarser mesh, and included magnetic ones. PBEsol and RPBE repeated the main sites as single points on r²SCAN's structures, at 330 and 330 eV. The structures were scaled by 0.996 for PBEsol and 1.011 for RPBE, which brings the pure host to that functional's own volume. There is no spin–orbit coupling, and no vibration or temperature. Neighbours are listed out to 3.32 Å, or to 1.22 times the nearest one's distance if that is more.", "known_errors": "These segregation energies haven't been checked against measurements. Wider or longer cells, or denser k-meshes, moved the energies of ten substitutional solutes in nonmagnetic elemental metals by 0.005 eV (5%) on average, and at most by 0.02. Larger cells weren't tried in compounds. A search with three times the starts and no symmetry changed one of 13 cases drawn at random, none of them an interstitial, by over 0.01 eV. That was Ni in TiN, by 0.06, which can leave its site in several directions. A metal's expansion is an estimate, corrected by the finer mesh's stress and a guessed stiffness, and can differ by 0.05 Å from its relaxed structure's.", "segregation_energy_on_the_site_nearest_the_fault's_middle_eV": {"r2SCAN": -0.204, "PBEsol": -0.203, "RPBE": -0.191}, "agreement": "The methods agree on the sign. They span 0.013, or 7% of their mean size.", "sites": [{"height_ang": -1.16, "segregation_energy_eV": {"r2SCAN": -0.204, "PBEsol": -0.203, "RPBE": -0.191}, "r2SCAN": {"without_the_guest": {"neighbours_ang": "2 Ir at 2.695, 3 Ir at 2.707, 6 Ir at 2.719, 1 Ir at 3.220", "bader_charge_e": -0.02}, "neighbours_ang": "2 Ir at 2.697, 2 Ir at 2.742, 2 Ir at 2.750, 2 Ir at 2.754, 2 Ir at 2.795, 1 Ir at 2.815, 1 Ir at 3.091, 1 Ir at 3.278", "move_off_the_site_ang": 0.12, "bader_charge_e": 1.86, "segregation_on_the_coarser_mesh_eV": -0.202}}, {"height_ang": -3.37, "segregation_energy_eV": {"r2SCAN": -0.188, "PBEsol": -0.165, "RPBE": -0.161}, "r2SCAN": {"without_the_guest": {"neighbours_ang": "3 Ir at 2.707, 9 Ir at 2.718", "bader_charge_e": 0.02}, "neighbours_ang": "2 Ir at 2.718, 2 Ir at 2.728, 5 Ir at 2.734, 2 Ir at 2.771, 1 Ir at 2.781", "move_off_the_site_ang": 0.05, "bader_charge_e": 1.85, "segregation_on_the_coarser_mesh_eV": -0.185}}, {"height_ang": -5.58, "segregation_energy_eV": {"r2SCAN": 0.069}, "r2SCAN": {"without_the_guest": {"neighbours_ang": "12 Ir at 2.718", "bader_charge_e": 0.0}, "neighbours_ang": "6 Ir at 2.732, 3 Ir at 2.743, 3 Ir at 2.748", "move_off_the_site_ang": 0.01, "bader_charge_e": 1.84, "segregation_on_the_coarser_mesh_eV": 0.069}}, {"height_ang": -7.8, "segregation_energy_eV": {"r2SCAN": 0.02}, "r2SCAN": {"without_the_guest": {"neighbours_ang": "12 Ir at 2.719", "bader_charge_e": 0.0}, "neighbours_ang": "6 Ir at 2.733, 5 Ir at 2.746, 1 Ir at 2.749", "move_off_the_site_ang": 0.0, "bader_charge_e": 1.84, "segregation_on_the_coarser_mesh_eV": 0.028}}, {"height_ang": -10.02, "role": "the reference", "stands_at_eV": 0.0, "r2SCAN": {"without_the_guest": {"neighbours_ang": "12 Ir at 2.719", "bader_charge_e": 0.0}, "neighbours_ang": "6 Ir at 2.733, 6 Ir at 2.746", "move_off_the_site_ang": 0.0, "bader_charge_e": 1.84}}], "change_in_the_fault's_energy_for_each_percent_of_those_sites_mJ_per_m2": {"about": "It's an estimate for dilute guests spread at random, with no segregation. One part sums the energies on the 6 atomic planes of Ir nearest the fault, and is uncertain by about 3.0, from the reference alone. The other is from the fault's own stress, as each per cent changes the lattice by +0.108%, taken as alike along all axes.", "r2SCAN": -16.3, "its_parts": {"from_the_sites": -16.2, "from_the_lattice": -0.1}}, "relaxation_volume_at_the_reference_from_the_cell's_pressure_r2SCAN_ang3": 4.6, "clean_fault_r2SCAN": {"energy_mJ_per_m2": 730, "expansion_along_the_normal_ang": 0.07, "volume_for_each_site_ang3": 14.26}, "perfect_crystal_r2SCAN": {"space_group": "Fm-3m (225)", "unstrained_cell_to_which_the_indices_refer": {"a_ang": 3.845, "b_ang": 3.845, "c_ang": 3.845, "alpha": 90.0, "beta": 90.0, "gamma": 90.0}, "bulk_modulus_at_fixed_shape_and_sites_GPa": 377}, "structures_r2SCAN": {"about": "The atoms are those nearest the guest, in Å from it, with z along the fault's normal.", "cell_ang": [[8.157, -4.709, 0.0], [0.0, 9.419, 0.0], [-0.571, 1.24, 22.269]], "at_a_height_of_-1.16_ang": ["Hf 0.000 0.000 0.000", "Ir -0.592 1.313 2.281", "Ir 0.840 -1.169 2.281", "Ir 1.365 -2.375 -0.108", "Ir -1.376 2.370 -0.109", "Ir -1.363 -2.384 -0.142", "Ir -2.746 0.014 -0.143", "Ir 1.379 2.381 -0.135", "Ir 2.750 0.004 -0.137", "Ir 1.359 -0.783 -2.313", "Ir 0.001 1.570 -2.313", "Ir -1.361 -0.785 -2.336", "Ir -1.909 -1.101 2.167", "Ir 2.114 1.221 2.188", "Ir 0.007 -3.131 -2.320", "Ir -2.709 1.572 -2.321", "Ir 2.715 1.568 -2.323", "Ir -0.570 -3.463 2.205", "Ir -3.284 1.239 2.206", "Ir 3.507 -1.102 2.204", "Ir 0.799 3.589 2.204", "Ir -0.567 -0.327 4.413", "Ir 2.146 -3.476 2.214", "Ir -1.938 3.597 2.214", "Ir -4.071 -2.350 -0.121", "Ir 4.078 -2.350 -0.122", "Ir 0.004 -4.712 -0.122", "Ir 2.723 -3.135 -2.327", "Ir -2.720 -3.136 -2.331", "Ir -1.353 3.927 -2.327"], "at_the_reference": ["Hf 0.000 0.000 0.000", "Ir 1.365 2.366 -0.001", "Ir 2.732 0.000 0.000", "Ir -1.367 -2.366 0.000", "Ir -2.733 0.000 -0.001", "Ir 1.366 -2.367 0.001", "Ir -1.367 2.367 -0.001", "Ir 1.370 -0.791 -2.244", "Ir -0.001 -1.584 2.242", "Ir -1.371 0.790 2.244", "Ir -1.371 -0.792 -2.244", "Ir 0.000 1.583 -2.244", "Ir 1.371 0.792 2.244", "Ir 2.715 1.567 -2.218", "Ir 0.000 -3.135 -2.218", "Ir 2.715 -1.568 2.218", "Ir -0.001 3.136 2.217", "Ir -2.716 -1.568 2.217", "Ir -2.716 1.567 -2.218", "Ir 4.078 2.355 0.000", "Ir 0.000 4.709 -0.001", "Ir 4.078 -2.354 0.000", "Ir 2.722 3.139 2.224", "Ir 4.079 -0.788 -2.225", "Ir -1.358 3.927 -2.225", "Ir 1.357 -3.928 2.224", "Ir 2.722 -3.140 -2.225", "Ir -4.080 0.788 2.223", "Ir -2.723 3.139 2.224", "Ir 1.359 0.784 -4.445"]}, "run_times": ["r²SCAN relaxation of the perfect crystal, in the DFT code (1 atoms): 14 s on 8 vCPUs (AMD EPYC).", "r²SCAN single points of the perfect crystal, in the DFT code (10 atoms): 239 s on 8 vCPUs (AMD EPYC).", "r²SCAN relaxations and single points along a slip, in the DFT code, 2 runs (10 atoms): 245 to 1,993 s each on 16 vCPUs (AMD EPYC).", "a search of a guest's sites and forms on the learned potential PET-MAD (120 atoms): 46 s on 16 vCPUs (Intel Xeon).", "r²SCAN runs of the wide cell without a guest, in the DFT code, 2 runs (120 atoms): 490 to 1,418 s each on 16 vCPUs (AMD EPYC).", "r²SCAN relaxation and single point of a guest at one site, in the DFT code, 5 runs (120 atoms): 1,134 to 3,706 s each on 32 vCPUs (AMD EPYC, Intel Xeon).", "PBEsol search for the perfect crystal's volume, in the DFT code (1 atoms): 5 s on 8 vCPUs (AMD EPYC).", "PBEsol single points on r²SCAN's structures, in the DFT code, 3 runs (120 atoms): 588 to 1,053 s each on 16 vCPUs (AMD EPYC, AMD EPYC 9R45).", "RPBE search for the perfect crystal's volume, in the DFT code (1 atoms): 4 s on 8 vCPUs (AMD EPYC).", "RPBE single points on r²SCAN's structures, in the DFT code, 3 runs (120 atoms): 887 to 1,361 s each on 16 vCPUs (Intel Xeon, Intel Xeon 6975P-C, Intel Xeon Platinum 8488C)."]}